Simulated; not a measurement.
{"formula": "V2W3Mo4", "space_group": "P-3m1", "property": "orbital make-up of the electronic states", "method": {"name": "r²SCAN, with Löwdin's projections of the states", "program": "our DFT code", "known_error": "In our tests on 61 crystals, our DFT code and VASP agreed within 0.05 eV on a centre and 1 point on a share nine times in ten, but another choice of orbitals often changes a share by 10 to 60% of itself, and typically moves a centre by 0.1 eV, or by 0.3 for an early metal's d and 0.7 for a metal's p."}, "notes": ["Our DFT code projects the states on free atoms' orbitals, made orthogonal by Löwdin's method, and our own script averages over energy, so counts and shares are approximate.", "A shell's centre is the mean energy of the middle 80% of its filled states, over all its element's atoms, and its marks are the means around their 10% and 90% points. Its count includes its share of the bonds, so a formally empty shell has one too.", "Energies are from the Fermi level, and states are counted down to −17 eV. A shell may have gaps between its marks, so its centre is a mean and needn't be a level. Weight in a distant band can pull a mark far out, and the centre too.", "Densities of states are of both spins, and are converged to about 5%, except beside narrow peaks and in dips. Those at the Fermi level are averaged over about 0.1 eV, so beside a steep edge they take in its tail.", "The rest of the states lies in shells that aren't named, such as most elements' outer s, or in no orbital, as between the atoms. Most metals' empty p shells aren't projected on, so their neighbours' counts and shares take in part of that weight.", "These states are calculated without spin–orbit coupling, which would split W 5d."], "structure": {"cell": {"a": 4.408, "c": 8.125}, "sites": [["V", "2d", "1/3", "2/3", 0.2208], ["W", "1a", 0, 0, 0], ["W", "2d", "1/3", "2/3", 0.5581], ["Mo", "2c", 0, 0, 0.3328], ["Mo", "2d", "1/3", "2/3", 0.8891]], "relaxed_in": "r²SCAN", "starting_structure": "a guess, made by putting other elements into another crystal's structure, and relaxing or resizing it with learned potentials"}, "values": {"filled_shells": {"V 3d": {"electrons_per_atom": 3.8, "centre_eV": -1.88, "lower_mark_eV": -4.1, "upper_mark_eV": -0.6}, "W 5d": {"electrons_per_atom": 4.9, "centre_eV": -2.84, "lower_mark_eV": -4.6, "upper_mark_eV": -1.1}, "Mo 4d": {"electrons_per_atom": 5.3, "centre_eV": -2.64, "lower_mark_eV": -4.6, "upper_mark_eV": -0.9}}, "states_at_the_fermi_level_per_eV_per_atom": 0.47, "mean_states_per_eV_per_atom_in_ranges_from_the_fermi_level": {"−1.5 to 0 eV": 0.98, "−0.3 to 0 eV": 0.44, "0 to 0.3 eV": 0.43, "0 to 1.5 eV": 0.71}, "shares_at_the_fermi_level_percent": {"Mo 4d": 34, "V 3d": 27, "W 5d": 22, "the rest": 18}, "states_at_the_fermi_level_per_eV_per_atom_of_its_element": {"V 3d": 0.56, "W 5d": 0.31, "Mo 4d": 0.36}}, "ground_state": {"method": "r²SCAN", "program": "our DFT code", "energy_above_hull_meV_per_atom": 0, "magnetic_order": "none"}, "notes_on_the_results": {"notes": ["Within 1.5 eV of the Fermi level the density of states, per eV and atom and averaged over about 0.1 eV, is highest (1.69) at −1.40 eV. Within 1.5 eV of the Fermi level it is lowest (0.38) at +0.25 eV."]}, "run_times": {"this_property": ["Our DFT code, r²SCAN single point with density of states (9 atoms, 405 k-points, 2,312-point k-mesh for the density of states): 17 s on 16 vCPUs (AMD EPYC)."]}}